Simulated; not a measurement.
{"material": "Fm-3m CrN(100) on P4₂/mnm MgF₂(101)", "family": "junctions of semiconductors and insulators", "design": {"substrate": "MgF2", "film": "CrN", "fit": 1}, "method": "One abrupt interface between two stoichiometric slabs in vacuum, at 0 K, with the film strained to the substrate. Indices are on the axes of each space group's standard setting. Each crystal was relaxed beforehand in r²SCAN+rVV10 in VASP. The learned potential PET-MAD ranked its faces and endings, and with D3 chose the arrangement, and but for magnetic metals and some other magnets set the film's thinning and inner displacements and each slab's far face, which DFT holds as they are. r²SCAN+rVV10 in our DFT code (PAW, 480 eV, dipole correction) relaxed up to 6 Å on each side of the interface, and the same atoms of each slab alone, for up to three pairs of endings. The values are those of the pair with the highest work of separation less the cost of its two cuts, which is the potential's less what the bare slabs gain in DFT. Band edges are those of the unstrained bulk crystals in HSE06, plus any spin–orbit shift from r²SCAN in VASP, lined up by the atoms' potentials in each slab's middle, and followed to the interface along any field there.", "check_against_measurements": {"summary": "The valence offsets were compared with published measurements on 103 pairs, whatever face was measured, and the conduction offsets on 40, many of them derived from measured gaps. They were 0.91 and 0.93 eV off (root mean square). Half of the valence offsets were within 0.38 eV, but 19 missed by over 1 eV, and the worst by 3.9 eV. Sorted afterwards, those with a face that is said to be made neutral by a partly filled plane, or with a warning of a field, did no better than predicting no change, and those with a gap of over 6 eV were about 1.2 eV off. The work and the dipole are unchecked. About a fifth of the library was added after this comparison: most of its magnets, ordered alloys and semimetals, every crystal of over 24 atoms, and those with Pr, Nd or a noble gas.", "properties": {"valence offset": {"bar": "missed, with a mean error in a change of 0.92 eV, against a bar of 0.35 and 1.76 for predicting no change", "least_change_taken_as_resolved": "0.95 eV"}, "conduction offset": {"bar": "missed, with a mean error in a change of 0.70 eV, against a bar of 0.35 and 1.42 for predicting no change", "least_change_taken_as_resolved": "0.95 eV"}}}, "known_limit": "Our DFT code often warns that a k-mesh, which is shifted off Γ, lacks the crystal's symmetry. For 107 bulk crystals with that warning, the HSE06 gaps were within 0.1 eV of VASP's. Its effect on the slabs is untested.", "warnings": ["Real CrN has another antiferromagnetic order than this one.", "HSE06 can miss a magnet's gap by over 1 eV. It makes those of iron(III)'s and chromium(III)'s oxides too wide, and those of manganese(II)'s compounds too narrow.", "Nothing tests how far the two crystals would react in time, or whether this interface could be grown. Other faces, endings or oxygen contents can give very different values."], "substrate": {"formula": "MgF2", "space_group": "P4_2/mnm", "lattice_lengths_A": [4.586, 4.586, 3.027], "face": "(101)", "cells_in_the_ending": 1, "outer_planes_before_relaxing": "F₂, Mg₂ at 0.8 Å, F₂ at 1.5 Å, F₂ at 2.5 Å", "on_the_relaxed_bare_face": "each element's outermost atom lies at a depth of 0.0 Å for F and 0.8 Å for Mg", "hse06_gap_eV": 9.63, "r2scan_rvv10_gap_without_spin_orbit_coupling_eV": 8.14, "spin_orbit_coupling_included": false, "bare_ionisation_energy_eV": 10.64, "bare_electron_affinity_eV": 1.01}, "film": {"formula": "CrN", "space_group": "Fm-3m", "lattice_lengths_A": [4.15, 4.15, 4.15], "face": "(100)", "cells_in_the_ending": 1, "outer_planes_before_relaxing": "Cr₂N₂, Cr₂N₂ at 2.1 Å", "on_the_relaxed_bare_face": "each element's outermost atom lies at a depth of 0.0 Å for N and 0.1 Å for Cr", "space_group_note": "The group is that without the spins. The cell was relaxed in a magnetic order of lower symmetry.", "note": "The lattice lengths are the unstrained crystal's, and the bare levels the strained film's.", "hse06_gap_eV": 1.62, "r2scan_rvv10_gap_without_spin_orbit_coupling_eV": 0.29, "spin_orbit_coupling_included": false, "bare_ionisation_energy_eV": 4.87, "bare_electron_affinity_eV": 3.25}, "fit": "3 cells of CrN(100) on 2 of MgF₂(101), with [01-1] along [10-1], in 50.4 Å² and 228 atoms; the film is strained by +2.4% and −4.7% in the plane and +1.2% along its normal", "values": {"valence_offset_eV": 5.83, "conduction_offset_eV": -2.19, "work_of_separation_J_per_m2": 1.02, "shortest_distance_across_A": 2.05, "interface_dipole_eV": 0.05, "alignment": "straddling (type I), with the lower conduction edge in CrN and the higher valence edge in CrN"}, "standard_errors": {}, "definitions": {"valence_offset_eV": "The film's valence edge less the substrate's.", "conduction_offset_eV": "The film's conduction edge less the substrate's.", "work_of_separation_J_per_m2": "The energy to part the interface into two relaxed slabs, with the film still strained.", "shortest_distance_across_A": "The shortest distance between an atom of the substrate and one of the film.", "interface_dipole_eV": "How far joining raises the film's levels against the substrate's, from where a common vacuum level puts them."}, "search": ["the learned potential PET-MAD, with D3's dispersion, relaxed 32 placings, and has a work of separation of 1.20 J/m² for this one", "MgF₂ ends, before relaxing and in one cell of its face, in F₂, Mg₂ at 0.8 Å, F₂ at 1.5 Å, F₂ at 2.5 Å", "CrN ends, before relaxing and in one cell of its face, in Cr₂N₂, Cr₂N₂ at 2.1 Å", "the potential has no spin, and was given Al in place of Cr", "in the search, magnetic CrN kept its bulk's structure throughout"], "other_endings": [], "bonding": "shortest distance across 2.05 Å (Cr–F, the film's atom first); contacts within 1.17 times their covalent radii and 0.7 Å of both atoms' shortest: Cr–F 7.9 per nm² at 2.05–2.06 Å, N–Mg 4.0 per nm² at 2.41–2.42 Å", "magnetism": ["bulk CrN is antiferromagnetic, with 2.8 µB on Cr, which came lowest from 3 collinear starts in VASP's r²SCAN before it was relaxed, by 23 meV for each magnetic atom; longer and non-collinear orders weren't tried, and the real crystal's may differ", "in our DFT code's spheres, which differ from VASP's, its magnetic atoms nearest the interface have 2.2 to 2.3 µB on Cr, against 2.3 µB on Cr at the bare face; inside the slab they have 2.3 µB on Cr", "CrN's cells are counted as magnetic ones, and its slab's moments needn't cancel", "with spins started as in the bulk, the joined cell has 0.0 µB, and its parts 0.0"], "moments_of_the_structures_atoms_bohr_magnetons": [0.0, 0.0, 0.0, -0.0, -0.0, 0.0, -0.0, 0.0, 0.0, 0.0, 0.0, 0.0, 0.0, -0.0, -0.0, 0.0, 0.0, 0.0, 0.0, -0.0, 0.0, -0.0, 0.0, 0.0, 0.0, -0.0, 0.0, -0.0, -0.0, 0.0, -0.0, 0.0, 0.0, 0.0, -0.0, 0.0, 0.0, -0.0, 0.0, -0.0, 0.0, -0.0, -0.0, 0.0, 0.0, -0.0, 0.0, -0.0, 0.0, -0.0, -0.0, -0.0, -0.0, 0.0, 0.0, 0.0, 0.0, -0.0, -0.0, -0.0, 0.0, -0.0, 0.0, -0.0, -0.0, -0.0, -0.0, 0.0, -0.0, -0.0, -0.0, -0.0, -0.0, 0.0, -0.0, 0.0, -0.0, 0.0, 0.0, -0.0, 0.0, -0.0, -0.0, 0.0, -0.0, 0.0, -0.0, 0.0, 0.0, -0.0, 0.0, -0.0, 0.0, -0.0, 0.0, -0.0, 2.38, -0.01, -2.38, 0.01, 2.31, 0.04, -2.31, -0.04, 2.33, -0.0, -2.33, 0.0, 2.33, -0.0, -2.33, 0.0, 2.33, 0.0, -2.33, -0.0, 2.33, -0.0, -2.33, 0.0, 2.33, 0.0, -2.33, 0.0, 2.31, 0.01, -2.32, -0.01, 2.31, -0.01, -2.31, -0.0, 2.28, -0.03, -2.24, 0.03, 2.32, -0.0, -2.33, 0.01, 2.38, -0.01, -2.38, 0.01, 2.31, 0.04, -2.31, -0.04, 2.33, -0.0, -2.33, 0.0, 2.33, -0.0, -2.33, 0.0, 2.33, 0.0, -2.33, -0.0, 2.33, 0.0, -2.33, -0.0, 2.33, -0.0, -2.33, -0.0, 2.32, 0.0, -2.31, -0.0, 2.32, 0.0, -2.32, 0.01, 2.24, -0.01, -2.28, 0.01, 2.2, -0.01, -2.21, 0.0, 2.38, -0.01, -2.38, 0.01, 2.31, 0.04, -2.31, -0.04, 2.33, -0.0, -2.33, 0.0, 2.33, -0.0, -2.33, 0.0, 2.33, 0.0, -2.33, -0.0, 2.33, 0.0, -2.33, -0.0, 2.33, 0.0, -2.33, -0.0, 2.33, 0.0, -2.33, -0.0, 2.32, -0.0, -2.32, -0.0, 2.31, -0.01, -2.31, 0.01, 2.33, 0.0, -2.31, -0.0], "structure": {"cell_A": [[0.0, 5.495, 0.0], [-9.173, 0.0, 0.0], [0.0, 0.0, 56.0]], "symbols": "F F Mg Mg F F F F Mg Mg F F F F Mg Mg F F F F Mg Mg F F F F Mg Mg F F F F Mg Mg F F F F Mg Mg F F F F Mg Mg F F F F Mg Mg F F F F Mg Mg F F F F Mg Mg F F F F Mg Mg F F F F Mg Mg F F F F Mg Mg F F F F Mg Mg F F F F Mg Mg F F Cr N Cr N Cr N Cr N Cr N Cr N Cr N Cr N Cr N Cr N Cr N Cr N Cr N Cr N Cr N Cr N Cr N Cr N Cr N Cr N Cr N Cr N Cr N Cr N Cr N Cr N Cr N Cr N Cr N Cr N Cr N Cr N Cr N Cr N Cr N Cr N Cr N Cr N Cr N Cr N Cr N Cr N Cr N Cr N Cr N Cr N Cr N Cr N Cr N Cr N Cr N Cr N Cr N Cr N Cr N Cr N Cr N Cr N Cr N Cr N Cr N Cr N Cr N Cr N Cr N Cr N", "substrate_atoms": 96, "positions_from_the_learned_potential_A": [[-3.21, 5.0, 6.93], [-3.68, 2.26, 6.93], [-4.46, 0.72, 7.72], [-2.42, 3.47, 7.72], [-1.4, 1.84, 8.38], [-0.9, 4.58, 8.38], [-3.2, 3.35, 9.51], [-3.68, 0.6, 9.51], [-4.61, 4.5, 10.22], [-2.27, 1.75, 10.22], [-1.4, 0.16, 10.98], [-0.9, 2.9, 10.98], [-3.2, 1.68, 11.99], [-3.68, 4.43, 11.99], [-4.59, 2.84, 12.76], [-2.29, 0.09, 12.76], [-1.39, 4.0, 13.52], [-0.9, 1.25, 13.52], [-3.2, 0.01, 14.52], [-3.68, 2.76, 14.52], [-4.59, 1.17, 15.28], [-2.29, 3.92, 15.28], [-1.39, 2.33, 16.05], [-0.9, 5.08, 16.05], [-3.2, 3.84, 17.04], [-3.68, 1.1, 17.04], [-4.59, 5.0, 17.81], [-2.29, 2.25, 17.81], [-1.39, 0.66, 18.57], [-0.9, 3.41, 18.57], [-3.2, 2.18, 19.57], [-3.68, 4.92, 19.57], [-4.59, 3.33, 20.33], [-2.29, 0.59, 20.33], [-1.39, 4.5, 21.2], [-0.96, 1.78, 21.12], [-3.2, 0.52, 22.22], [-3.68, 3.25, 22.18], [-4.65, 1.66, 22.84], [-2.31, 4.4, 23.02], [-1.4, 2.82, 23.8], [-0.96, 0.13, 23.75], [-3.23, 4.24, 25.1], [-3.41, 1.45, 25.82], [-4.75, 0.0, 25.79], [-1.96, 2.79, 25.8], [-0.52, 1.49, 26.18], [-0.46, 4.05, 26.15], [-7.79, 5.0, 6.93], [-8.26, 2.26, 6.93], [-9.04, 0.72, 7.72], [-7.01, 3.47, 7.72], [-5.99, 1.84, 8.38], [-5.48, 4.58, 8.38], [-7.78, 3.35, 9.51], [-8.27, 0.6, 9.51], [-0.02, 4.5, 10.22], [-6.86, 1.75, 10.22], [-5.98, 0.16, 10.98], [-5.48, 2.9, 10.98], [-7.78, 1.68, 11.99], [-8.27, 4.43, 11.99], [0.0, 2.84, 12.76], [-6.88, 0.09, 12.76], [-5.97, 4.0, 13.52], [-5.49, 1.25, 13.52], [-7.78, 0.01, 14.52], [-8.27, 2.76, 14.52], [0.0, 1.17, 15.28], [-6.88, 3.92, 15.28], [-5.97, 2.33, 16.05], [-5.49, 5.08, 16.05], [-7.78, 3.84, 17.04], [-8.27, 1.1, 17.04], [0.0, 5.0, 17.81], [-6.88, 2.25, 17.81], [-5.97, 0.66, 18.57], [-5.49, 3.41, 18.57], [-7.78, 2.18, 19.57], [-8.27, 4.92, 19.57], [0.0, 3.33, 20.33], [-6.88, 0.59, 20.33], [-5.88, 4.56, 21.13], [-5.52, 1.78, 21.12], [-7.8, 0.45, 22.07], [-8.2, 3.2, 22.05], [-0.05, 1.66, 22.82], [-6.79, 4.4, 22.82], [-5.84, 2.89, 23.75], [-5.38, 0.14, 23.82], [-7.87, 4.27, 24.38], [-8.07, 1.53, 24.35], [-8.88, 0.05, 25.31], [-7.09, 2.78, 25.36], [-6.26, 1.29, 26.14], [-6.17, 4.2, 26.17], [-3.35, 5.13, 49.07], [-1.82, 3.76, 49.07], [-3.35, 2.38, 49.07], [-1.82, 1.01, 49.07], [-1.82, 3.66, 46.97], [-3.35, 2.28, 46.97], [-1.82, 0.91, 46.97], [-3.35, 5.03, 46.97], [-3.35, 2.18, 44.88], [-1.82, 0.81, 44.88], [-3.35, 4.93, 44.88], [-1.82, 3.56, 44.88], [-1.82, 0.71, 42.78], [-3.35, 4.83, 42.78], [-1.82, 3.46, 42.78], [-3.35, 2.09, 42.78], [-3.35, 4.73, 40.68], [-1.82, 3.36, 40.68], [-3.35, 1.99, 40.68], [-1.82, 0.61, 40.68], [-1.82, 3.26, 38.58], [-3.35, 1.89, 38.58], [-1.82, 0.51, 38.58], [-3.35, 4.63, 38.58], [-3.35, 1.79, 36.48], [-1.82, 0.41, 36.48], [-3.35, 4.53, 36.48], [-1.82, 3.16, 36.48], [-1.82, 0.31, 34.39], [-3.35, 4.43, 34.39], [-1.82, 3.06, 34.39], [-3.35, 1.69, 34.39], [-3.35, 4.34, 32.29], [-1.82, 2.96, 32.29], [-3.35, 1.59, 32.29], [-1.82, 0.21, 32.29], [-1.82, 2.86, 30.19], [-3.35, 1.49, 30.19], [-1.82, 0.11, 30.19], [-3.35, 4.24, 30.19], [-0.3, 1.39, 28.09], [-1.82, 0.02, 28.09], [-0.3, 4.14, 28.09], [-1.82, 2.76, 28.09], [-6.41, 5.13, 49.07], [-4.88, 3.76, 49.07], [-6.41, 2.38, 49.07], [-4.88, 1.01, 49.07], [-4.88, 3.66, 46.97], [-6.41, 2.28, 46.97], [-4.88, 0.91, 46.97], [-6.41, 5.03, 46.97], [-6.41, 2.18, 44.88], [-4.88, 0.81, 44.88], [-6.41, 4.93, 44.88], [-4.88, 3.56, 44.88], [-4.88, 0.71, 42.78], [-6.41, 4.83, 42.78], [-4.88, 3.46, 42.78], [-6.41, 2.09, 42.78], [-6.41, 4.73, 40.68], [-4.88, 3.36, 40.68], [-6.41, 1.99, 40.68], [-4.88, 0.61, 40.68], [-4.88, 3.26, 38.58], [-6.41, 1.89, 38.58], [-4.88, 0.51, 38.58], [-6.41, 4.63, 38.58], [-6.41, 1.79, 36.48], [-4.88, 0.41, 36.48], [-6.41, 4.53, 36.48], [-4.88, 3.16, 36.48], [-4.88, 0.31, 34.39], [-6.41, 4.43, 34.39], [-4.88, 3.06, 34.39], [-6.41, 1.69, 34.39], [-6.41, 4.34, 32.29], [-4.88, 2.96, 32.29], [-6.41, 1.59, 32.29], [-4.88, 0.21, 32.29], [-4.88, 2.86, 30.19], [-6.41, 1.49, 30.19], [-4.88, 0.11, 30.19], [-6.41, 4.24, 30.19], [-3.35, 1.39, 28.09], [-4.88, 0.02, 28.09], [-3.35, 4.14, 28.09], [-4.88, 2.76, 28.09], [-0.3, 5.13, 49.07], [-7.94, 3.76, 49.07], [-0.3, 2.38, 49.07], [-7.94, 1.01, 49.07], [-7.94, 3.66, 46.97], [-0.3, 2.28, 46.97], [-7.94, 0.91, 46.97], [-0.3, 5.03, 46.97], [-0.3, 2.18, 44.88], [-7.94, 0.81, 44.88], [-0.3, 4.93, 44.88], [-7.94, 3.56, 44.88], [-7.94, 0.71, 42.78], [-0.3, 4.83, 42.78], [-7.94, 3.46, 42.78], [-0.3, 2.09, 42.78], [-0.3, 4.73, 40.68], [-7.94, 3.36, 40.68], [-0.3, 1.99, 40.68], [-7.94, 0.61, 40.68], [-7.94, 3.26, 38.58], [-0.3, 1.89, 38.58], [-7.94, 0.51, 38.58], [-0.3, 4.63, 38.58], [-0.3, 1.79, 36.48], [-7.94, 0.41, 36.48], [-0.3, 4.53, 36.48], [-7.94, 3.16, 36.48], [-7.94, 0.31, 34.39], [-0.3, 4.43, 34.39], [-7.94, 3.06, 34.39], [-0.3, 1.69, 34.39], [-0.3, 4.34, 32.29], [-7.94, 2.96, 32.29], [-0.3, 1.59, 32.29], [-7.94, 0.21, 32.29], [-7.94, 2.86, 30.19], [-0.3, 1.49, 30.19], [-7.94, 0.11, 30.19], [-0.3, 4.24, 30.19], [-6.41, 1.39, 28.09], [-7.94, 0.02, 28.09], [-6.41, 4.14, 28.09], [-7.94, 2.76, 28.09]], "relaxed_positions_A": [[-3.21, 5.0, 6.93], [-3.68, 2.26, 6.93], [-4.46, 0.72, 7.72], [-2.42, 3.47, 7.72], [-1.4, 1.84, 8.38], [-0.9, 4.58, 8.38], [-3.2, 3.35, 9.51], [-3.68, 0.6, 9.51], [-4.61, 4.5, 10.22], [-2.27, 1.75, 10.22], [-1.4, 0.16, 10.98], [-0.9, 2.9, 10.98], [-3.2, 1.68, 11.99], [-3.68, 4.43, 11.99], [-4.59, 2.84, 12.76], [-2.29, 0.09, 12.76], [-1.39, 4.0, 13.52], [-0.9, 1.25, 13.52], [-3.2, 0.01, 14.52], [-3.68, 2.76, 14.52], [-4.59, 1.17, 15.28], [-2.29, 3.92, 15.28], [-1.39, 2.33, 16.05], [-0.9, 5.08, 16.05], [-3.2, 3.84, 17.04], [-3.68, 1.1, 17.04], [-4.59, 5.0, 17.81], [-2.29, 2.25, 17.81], [-1.39, 0.66, 18.57], [-0.9, 3.41, 18.57], [-3.2, 2.18, 19.57], [-3.68, 4.92, 19.57], [-4.59, 3.33, 20.33], [-2.29, 0.59, 20.33], [-1.4, 4.49, 21.15], [-0.94, 1.77, 21.08], [-3.18, 0.54, 22.16], [-3.69, 3.29, 22.16], [-4.54, 1.68, 22.97], [-2.34, 4.43, 22.99], [-1.42, 2.84, 23.7], [-0.95, 0.12, 23.65], [-3.22, 4.32, 24.95], [-3.61, 1.58, 24.98], [-4.73, 0.02, 25.63], [-2.09, 2.77, 25.63], [-0.81, 1.38, 26.09], [-0.61, 4.01, 26.06], [-7.79, 5.0, 6.93], [-8.26, 2.26, 6.93], [-9.04, 0.72, 7.72], [-7.01, 3.47, 7.72], [-5.99, 1.84, 8.38], [-5.48, 4.58, 8.38], [-7.78, 3.35, 9.51], [-8.27, 0.6, 9.51], [-0.02, 4.5, 10.22], [-6.86, 1.75, 10.22], [-5.98, 0.16, 10.98], [-5.48, 2.9, 10.98], [-7.78, 1.68, 11.99], [-8.27, 4.43, 11.99], [0.0, 2.84, 12.76], [-6.88, 0.09, 12.76], [-5.97, 4.0, 13.52], [-5.49, 1.25, 13.52], [-7.78, 0.01, 14.52], [-8.27, 2.76, 14.52], [0.0, 1.17, 15.28], [-6.88, 3.92, 15.28], [-5.97, 2.33, 16.05], [-5.49, 5.08, 16.05], [-7.78, 3.84, 17.04], [-8.27, 1.1, 17.04], [0.0, 5.0, 17.81], [-6.88, 2.25, 17.81], [-5.97, 0.66, 18.57], [-5.49, 3.41, 18.57], [-7.78, 2.18, 19.57], [-8.27, 4.92, 19.57], [0.0, 3.33, 20.33], [-6.88, 0.59, 20.33], [-5.93, 4.52, 21.08], [-5.48, 1.75, 21.15], [-7.81, 0.47, 22.06], [-8.22, 3.22, 22.05], [-0.05, 1.68, 22.8], [-6.8, 4.42, 22.81], [-5.91, 2.87, 23.67], [-5.42, 0.08, 23.7], [-7.85, 4.31, 24.42], [-8.16, 1.56, 24.4], [-8.98, 0.03, 25.27], [-7.05, 2.78, 25.32], [-6.22, 1.26, 26.06], [-6.0, 4.11, 26.09], [-3.39, 5.15, 48.98], [-1.86, 3.78, 48.98], [-3.39, 2.41, 48.98], [-1.86, 1.03, 48.98], [-1.86, 3.68, 46.88], [-3.39, 2.31, 46.88], [-1.86, 0.93, 46.88], [-3.39, 5.05, 46.88], [-3.39, 2.21, 44.78], [-1.86, 0.83, 44.78], [-3.39, 4.95, 44.78], [-1.86, 3.58, 44.78], [-1.86, 0.73, 42.68], [-3.39, 4.85, 42.68], [-1.86, 3.48, 42.68], [-3.39, 2.11, 42.68], [-3.39, 4.75, 40.59], [-1.86, 3.38, 40.59], [-3.39, 2.01, 40.59], [-1.86, 0.63, 40.59], [-1.86, 3.28, 38.49], [-3.39, 1.91, 38.49], [-1.86, 0.53, 38.49], [-3.39, 4.66, 38.49], [-3.39, 1.81, 36.39], [-1.86, 0.43, 36.39], [-3.39, 4.56, 36.39], [-1.86, 3.18, 36.39], [-1.86, 0.34, 34.29], [-3.39, 4.46, 34.29], [-1.86, 3.08, 34.29], [-3.39, 1.71, 34.29], [-3.39, 4.34, 32.25], [-1.86, 2.97, 32.22], [-3.39, 1.59, 32.25], [-1.86, 0.22, 32.26], [-1.86, 2.86, 30.17], [-3.39, 1.5, 30.17], [-1.85, 0.1, 30.18], [-3.4, 4.25, 30.17], [-0.38, 1.35, 28.1], [-1.88, -0.01, 28.18], [-0.36, 4.09, 28.1], [-1.93, 2.75, 28.04], [-6.45, 5.15, 48.98], [-4.92, 3.78, 48.98], [-6.45, 2.41, 48.98], [-4.92, 1.03, 48.98], [-4.92, 3.68, 46.88], [-6.45, 2.31, 46.88], [-4.92, 0.93, 46.88], [-6.45, 5.05, 46.88], [-6.45, 2.21, 44.78], [-4.92, 0.83, 44.78], [-6.45, 4.95, 44.78], [-4.92, 3.58, 44.78], [-4.92, 0.73, 42.68], [-6.45, 4.85, 42.68], [-4.92, 3.48, 42.68], [-6.45, 2.11, 42.68], [-6.45, 4.75, 40.59], [-4.92, 3.38, 40.59], [-6.45, 2.01, 40.59], [-4.92, 0.63, 40.59], [-4.92, 3.28, 38.49], [-6.45, 1.91, 38.49], [-4.92, 0.53, 38.49], [-6.45, 4.66, 38.49], [-6.45, 1.81, 36.39], [-4.92, 0.43, 36.39], [-6.45, 4.56, 36.39], [-4.92, 3.18, 36.39], [-4.92, 0.34, 34.29], [-6.45, 4.46, 34.29], [-4.92, 3.08, 34.29], [-6.45, 1.71, 34.29], [-6.46, 4.35, 32.22], [-4.92, 2.97, 32.26], [-6.45, 1.6, 32.22], [-4.92, 0.22, 32.22], [-4.93, 2.85, 30.18], [-6.45, 1.49, 30.13], [-4.92, 0.11, 30.16], [-6.45, 4.25, 30.12], [-3.4, 1.36, 28.23], [-4.86, 0.0, 28.03], [-3.39, 4.11, 28.23], [-4.9, 2.74, 28.18], [-0.33, 5.15, 48.98], [-7.97, 3.78, 48.98], [-0.33, 2.41, 48.98], [-7.97, 1.03, 48.98], [-7.97, 3.68, 46.88], [-0.33, 2.31, 46.88], [-7.97, 0.93, 46.88], [-0.33, 5.05, 46.88], [-0.33, 2.21, 44.78], [-7.97, 0.83, 44.78], [-0.33, 4.95, 44.78], [-7.97, 3.58, 44.78], [-7.97, 0.73, 42.68], [-0.33, 4.85, 42.68], [-7.97, 3.48, 42.68], [-0.33, 2.11, 42.68], [-0.33, 4.75, 40.59], [-7.97, 3.38, 40.59], [-0.33, 2.01, 40.59], [-7.97, 0.63, 40.59], [-7.97, 3.28, 38.49], [-0.33, 1.91, 38.49], [-7.97, 0.53, 38.49], [-0.33, 4.66, 38.49], [-0.33, 1.81, 36.39], [-7.97, 0.43, 36.39], [-0.33, 4.56, 36.39], [-7.97, 3.18, 36.39], [-7.97, 0.34, 34.29], [-0.33, 4.46, 34.29], [-7.97, 3.08, 34.29], [-0.33, 1.71, 34.29], [-0.32, 4.35, 32.22], [-7.98, 2.97, 32.22], [-0.32, 1.6, 32.22], [-7.98, 0.22, 32.23], [-7.97, 2.87, 30.1], [-0.33, 1.5, 30.12], [-7.98, 0.12, 30.1], [-0.33, 4.23, 30.13], [-6.43, 1.34, 28.1], [-8.01, -0.01, 28.03], [-6.41, 4.1, 28.1], [-7.95, 2.74, 28.02]], "largest_force_eV_per_A": 0.069}, "run_times": ["structure search with the learned potential PET-MAD and D3 (228 atoms): 368 s on 16 vCPUs (AMD EPYC).", "r²SCAN+rVV10 potentials and edges of a bulk crystal in our DFT code, 2 runs (4 to 6 atoms): 3 to 5 s each on 16 vCPUs (AMD EPYC).", "HSE06 band edges of a bulk crystal in our DFT code, 2 runs (4 to 6 atoms): 5 to 26 s each on 16 vCPUs (Intel Xeon).", "r²SCAN+rVV10 relaxation of a slab in our DFT code, 4 runs (96 to 228 atoms): 54 to 3,691 s each on 16 vCPUs (AMD EPYC).", "r²SCAN+rVV10 single point of a slab in our DFT code, 3 runs (96 to 228 atoms): 23 to 782 s each on 16 vCPUs (AMD EPYC, Intel Xeon)."]}